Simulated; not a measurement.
{"formula": "YAg5Zn7", "space_group": "Imm2", "property": "Bader charges", "method": {"name": "r²SCAN, with Bader's analysis of the density", "program": "our DFT code", "known_error": "In our tests on over 100 crystals, our DFT code's and VASP's mean charges of an element differed by 0.01 e in the median, and by about 0.3 e at most, in perchlorates, where our DFT code's match a calculation with all the electrons."}, "notes": ["Sites are numbered by element in the order of the structure's list, and are given only where an element's atoms differ by 0.05 e or more.", "A Bader charge is not an oxidation state: in a salt it's usually smaller, and in an alloy it also counts how the atoms share the space.", "Our own script averages the atoms' charges, and gives any maximum of the density on a bond between two like atoms of a non-metal or metalloid to those atoms.", "Electrons between the atoms, as in an electride, count as an atom's unless the density has a maximum there."], "caution": "The crystal's structure or ground state is in some doubt; see the notes after the results.", "structure": {"cell": {"a": 5.487, "b": 9.01, "c": 8.961}, "sites": [["Y", "2a", 0, 0, 0], ["Ag", "2b", 0, 0.5, 0.3024], ["Ag", "8e", 0.247, 0.2635, 0.7592], ["Zn", "2a", 0, 0, 0.3628], ["Zn", "2a", 0, 0, 0.6524], ["Zn", "2b", 0, 0.5, 0.6756], ["Zn", "4d", 0, 0.2686, 0.5055], ["Zn", "4d", 0, 0.3556, 0.0171]], "relaxed_in": "r²SCAN", "starting_structure": "a guess, made by putting other elements into a known structure and scaling its cell"}, "values": {"mean_charges_e": {"Y": 1.71, "Ag": -0.41, "Zn": 0.05}, "charges_of_unlike_sites_e": {"Ag1": -0.37, "Ag2": -0.42, "Zn1": 0.09, "Zn2": 0.01, "Zn3": -0.03, "Zn4": 0.08, "Zn5": 0.06}, "mean_basin_volumes_Å3": {"Y": 16.9, "Ag": 18.9, "Zn": 15.8}}, "ground_state": {"method": "r²SCAN", "program": "our DFT code", "energy_above_hull_meV_per_atom": 101, "magnetic_order": "none"}, "notes_on_the_results": {"notes": ["The remaining notes are on the crystal's structure and ground state.", "The crystal's relaxation moved far from the starting structure."]}, "run_times": {"this_property": ["Our DFT code, r²SCAN single point with Bader charges (13 atoms, 384 k-points): 17 s on 16 vCPUs (AMD EPYC)."]}}